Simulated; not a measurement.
{"series": "Adsorption of the hydrides of group 15 on hydroxylated bixbyite In₂O₃(111), with 3.4 bridging OH per nm²", "what_changes": "the element", "about": "These values are gathered from the members' own records, and the series may have further members that aren't given here. A pair of members is compared in the methods that have both. The methods disagree on it if two put it in opposite orders, each by more than any stated margin, and it's otherwise too close to tell if one is within that margin. Signs are counted likewise. A percentage is null where the mean size is within the margin. Agreement between methods doesn't show that they're right.", "quantities": [{"quantity": "adsorption energy, in eV", "methods_and_checks": ["Plane-wave PAW DFT, with one adsorbate in a periodic slab's cell. A learned potential proposed the poses, r²SCAN+rVV10 relaxed the best, and the other functionals took its lowest structure, which they relaxed again on metals and left as it was elsewhere, so another form may be lower in them. Each value is for the lowest structure found in which the adsorbate stays whole, counted from the clean slab and the free adsorbate, and is negative for binding. A member that reacted in every start, or in effect in its lowest structure, is missing. Reactions weren't searched for and no barrier was calculated, so a member with no remark on a lower product may be only metastable too. Members can also differ in their cell, as each one's coverage shows, and unlike surfaces in their slab's thickness and in how fully they're ended."], "members": [{"member": "NH3", "note": "0.6 per nm²; N bonded to the surface's In at 2.29 Å, hydrogen-bonded; its class is unchecked against measurements", "r²SCAN+rVV10": -1.12, "rev-vdW-DF2": -0.99, "RPBE-D3": -0.89, "HSE06-D3": -1.1, "ωB97M-V": -1.08}, {"member": "PH3", "note": "0.6 per nm²; P bonded to the surface's In at 2.76 Å; its class is unchecked against measurements", "r²SCAN+rVV10": -0.64, "rev-vdW-DF2": -0.53, "RPBE-D3": -0.49, "HSE06-D3": -0.7, "ωB97M-V": -0.58}, {"member": "AsH3", "note": "0.6 per nm²; As bonded to the surface's In at 2.89 Å; its class is unchecked against measurements; its own record has a doubt", "r²SCAN+rVV10": -0.55, "rev-vdW-DF2": -0.44, "RPBE-D3": -0.44, "HSE06-D3": -0.66, "ωB97M-V": -0.53}], "agreement": {"margin": 0.05, "all methods": {"on_each_member's_sign": {"agree": 3, "disagree": 0}, "on_each_pair's_order": {"agree": 2, "disagree": 0, "too_close_to_tell": 1}}, "rev-vdW-DF2 against r²SCAN+rVV10": {"on_each_member's_sign": {"agree": 3, "disagree": 0}, "on_each_pair's_order": {"agree": 3, "disagree": 0}, "mean_difference": 0.117, "mean_absolute_difference_as_percent_of_the_mean_size": 15.2, "mean_absolute_difference_in_changes_between_members_as_percent_of_their_mean_size": 3.5}, "RPBE-D3 against r²SCAN+rVV10": {"on_each_member's_sign": {"agree": 3, "disagree": 0}, "on_each_pair's_order": {"agree": 2, "disagree": 0, "too_close_to_tell": 1}, "mean_difference": 0.163, "mean_absolute_difference_as_percent_of_the_mean_size": 21.2, "mean_absolute_difference_in_changes_between_members_as_percent_of_their_mean_size": 21.1}, "HSE06-D3 against r²SCAN+rVV10": {"on_each_member's_sign": {"agree": 3, "disagree": 0}, "on_each_pair's_order": {"agree": 2, "disagree": 0, "too_close_to_tell": 1}, "mean_difference": -0.05, "mean_absolute_difference_as_percent_of_the_mean_size": 8.2, "mean_absolute_difference_in_changes_between_members_as_percent_of_their_mean_size": 22.8}, "ωB97M-V against r²SCAN+rVV10": {"on_each_member's_sign": {"agree": 3, "disagree": 0}, "on_each_pair's_order": {"agree": 2, "disagree": 0, "too_close_to_tell": 1}, "mean_difference": 0.04, "mean_absolute_difference_as_percent_of_the_mean_size": 5.2, "mean_absolute_difference_in_changes_between_members_as_percent_of_their_mean_size": 7.0}}}]}